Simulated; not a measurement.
{"material": "amorphous Si₆₄Sr₃₆ oxide", "family": "silicate, aluminate and oxynitride glasses", "design": {"Al": 0, "Mg": 0, "Sr": 36, "La": 0, "Y": 0, "Sc": 0, "Ta": 0, "Ti": 0, "nitrogen": 0}, "nominal_atomic_percent": {"Si": 24.24, "Sr": 13.64, "O": 62.12}, "method": "One small cell of this glass, which a learned potential quenched from the melt. r²SCAN in the DFT code relaxed the atoms without spin, in a cell whose volume the potential had set, and HSE06 was run on the result. A gap lies between a cell's highest filled and lowest empty levels at Γ, so tail and defect states count. The formation energy is from the elements' crystals and O₂ and N₂ molecules, with no correction. The quench is many orders of magnitude faster than any real melt's, and the glass has no hydrogen or pores, so a deposited film may be denser or lighter. This composition may crystallise or unmix when it is really melted.", "check_against_measurements": "None of these values has been checked against measurements.", "atoms_in_the_cell": {"O": 51, "Si": 20, "Sr": 11}, "shows_crystalline_order": false, "formation_energy_ev_per_atom": -3.083, "r2scan_gap_ev": 4.197, "hse06_gap_ev": 5.278, "relaxation": {"converged": true, "steps": 5, "energy_change_ev": -0.093, "largest_force_left_ev_per_angstrom": 0.062}, "structure_from_the_learned_potential": {"cubic_cell_side_angstrom": 10.723, "positions_angstrom": {"O": [[1.852, 6.801, 6.247], [1.833, 7.664, 1.137], [8.205, 0.304, 2.969], [6.367, 1.771, 10.115], [8.042, 7.618, 9.75], [5.003, 5.494, 1.844], [0.969, 0.392, 3.343], [8.26, 4.879, 7.282], [7.382, 8.652, 3.992], [9.788, 0.62, 7.31], [7.276, 9.993, 10.382], [1.455, 0.985, 0.925], [3.361, 1.481, 2.936], [7.329, 0.468, 8.081], [2.049, 5.271, 10.71], [4.443, 7.487, 6.645], [0.844, 5.515, 2.284], [4.135, 10.208, 7.345], [8.061, 2.389, 6.374], [1.753, 0.82, 7.744], [3.602, 9.557, 2.663], [10.428, 9.02, 9.915], [7.182, 3.961, 2.218], [9.306, 7.082, 5.149], [1.267, 2.999, 2.789], [5.667, 10.717, 3.909], [5.164, 0.488, 1.365], [9.99, 7.082, 8.169], [3.727, 1.33, 10.071], [0.226, 3.059, 7.922], [7.89, 6.323, 3.086], [0.639, 9.628, 5.457], [0.573, 1.711, 5.579], [3.26, 8.299, 8.89], [2.772, 0.383, 5.349], [7.372, 4.392, 4.822], [3.686, 4.246, 8.529], [8.918, 1.362, 10.128], [4.908, 3.097, 1.096], [3.871, 2.211, 6.809], [9.783, 8.307, 2.759], [10.322, 6.461, 0.035], [5.58, 8.044, 0.306], [3.536, 6.699, 4.206], [9.591, 4.192, 3.367], [3.709, 4.833, 5.945], [10.363, 3.614, 0.782], [5.941, 8.518, 8.475], [6.516, 4.814, 10.46], [7.734, 10.588, 5.629], [5.879, 3.808, 6.918]], "Si": [[6.682, 8.531, 9.998], [4.446, 0.185, 2.814], [4.404, 8.657, 7.834], [4.986, 1.682, 0.242], [3.204, 0.75, 6.872], [7.306, 10.343, 4.046], [7.394, 3.878, 6.383], [0.066, 4.041, 2.235], [9.734, 7.596, 9.704], [8.033, 4.716, 3.376], [8.233, 0.844, 6.806], [3.366, 6.486, 5.804], [0.349, 1.642, 7.207], [1.175, 0.303, 4.956], [8.729, 7.638, 3.744], [4.269, 3.783, 7.136], [5.974, 4.387, 1.169], [7.541, 0.727, 9.681], [1.099, 6.289, 0.772], [1.783, 1.46, 2.402]], "Sr": [[1.863, 2.954, 9.894], [10.637, 5.308, 6.555], [0.978, 8.78, 7.649], [5.329, 7.698, 2.747], [9.761, 10.469, 1.23], [3.376, 4.409, 3.191], [1.382, 8.073, 3.582], [4.204, 6.075, 10.042], [2.915, 9.706, 0.219], [8.677, 3.81, 9.821], [7.796, 7.313, 7.027]]}}, "structure_relaxed_by_dft": {"cubic_cell_side_angstrom": 10.723, "positions_angstrom": {"O": [[1.847, 6.798, 6.265], [1.832, 7.672, 1.119], [8.201, 0.301, 2.943], [6.383, 1.779, 10.117], [8.017, 7.613, 9.755], [4.986, 5.473, 1.879], [0.992, 0.397, 3.345], [8.244, 4.881, 7.266], [7.391, 8.65, 4.005], [9.789, 0.654, 7.311], [7.262, 9.996, 10.371], [1.498, 1.016, 0.948], [3.39, 1.495, 2.957], [7.33, 0.481, 8.072], [2.005, 5.275, 10.66], [4.433, 7.484, 6.643], [0.826, 5.526, 2.264], [4.12, 10.202, 7.343], [8.063, 2.405, 6.366], [1.741, 0.802, 7.721], [3.613, 9.557, 2.669], [10.39, 9.029, 9.909], [7.194, 3.961, 2.186], [9.294, 7.073, 5.165], [1.305, 3.025, 2.794], [5.682, 10.702, 3.896], [5.146, 0.487, 1.356], [9.969, 7.079, 8.182], [3.742, 1.325, 10.049], [0.261, 3.075, 7.899], [7.921, 6.319, 3.067], [0.608, 9.621, 5.441], [0.584, 1.711, 5.569], [3.244, 8.295, 8.885], [2.764, 0.357, 5.347], [7.368, 4.393, 4.795], [3.728, 4.226, 8.561], [8.926, 1.346, 10.112], [4.897, 3.099, 1.067], [3.858, 2.209, 6.816], [9.789, 8.309, 2.773], [10.308, 6.481, 0.039], [5.571, 8.044, 0.315], [3.546, 6.675, 4.225], [9.596, 4.178, 3.346], [3.687, 4.822, 5.979], [10.385, 3.582, 0.784], [5.926, 8.518, 8.475], [6.489, 4.836, 10.473], [7.769, 10.606, 5.609], [5.876, 3.816, 6.906]], "Si": [[6.668, 8.533, 10.008], [4.464, 0.186, 2.812], [4.391, 8.653, 7.837], [4.991, 1.679, 0.225], [3.201, 0.741, 6.86], [7.323, 10.347, 4.033], [7.388, 3.88, 6.353], [0.078, 4.043, 2.223], [9.709, 7.601, 9.715], [8.043, 4.711, 3.346], [8.24, 0.86, 6.8], [3.351, 6.479, 5.813], [0.356, 1.658, 7.189], [1.16, 0.289, 4.958], [8.742, 7.63, 3.75], [4.272, 3.77, 7.16], [5.96, 4.389, 1.171], [7.544, 0.727, 9.676], [1.085, 6.296, 0.762], [1.808, 1.476, 2.426]], "Sr": [[1.876, 2.954, 9.903], [10.613, 5.313, 6.585], [0.949, 8.784, 7.663], [5.343, 7.69, 2.756], [9.756, 10.494, 1.227], [3.477, 4.317, 3.298], [1.386, 8.062, 3.569], [4.178, 6.083, 10.066], [2.945, 9.726, 0.22], [8.639, 3.822, 9.881], [7.784, 7.317, 7.024]]}}, "run_times": ["a learned potential's quench at 7 K/ps in LAMMPS, 4 melts to a run, 4 runs (399 to 401 atoms): 2,567 to 3,447 s each on 4 vCPUs (AMD EPYC).", "a learned potential's quench of 6 small cells in LAMMPS (79 atoms): 168 s on 4 vCPUs (AMD EPYC).", "r²SCAN relaxation, 6 runs (79 to 82 atoms): 28 to 60 s each on 16 vCPUs (AMD EPYC, Intel Xeon).", "r²SCAN single point, 6 runs (79 to 82 atoms): 6 to 22 s each on 16 vCPUs (AMD EPYC, Intel Xeon).", "HSE06 single point, 6 runs (79 to 82 atoms): 13 to 33 s each on 16 vCPUs (AMD EPYC, Intel Xeon)."]}